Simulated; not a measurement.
{"series": "Adsorption of ethyl compounds, EtX, on aminated monoclinic HfO₂(001), with 3.8 bridging NH₂ and 3.8 bridging OH per nm²", "what_changes": "the head group X", "about": "These values are gathered from the members' own records, and the series may have further members that aren't given here. A pair of members is compared in the methods that have both. The methods disagree on it if two put it in opposite orders, each by more than any stated margin, and it's otherwise too close to tell if one is within that margin. Signs are counted likewise. A percentage is null where the mean size is within the margin. Agreement between methods doesn't show that they're right.", "quantities": [{"quantity": "adsorption energy, in eV", "methods_and_checks": ["Plane-wave PAW DFT, with one adsorbate in a periodic slab's cell. A learned potential proposed the poses, r²SCAN+rVV10 relaxed the best, and the other functionals took its lowest structure, which they relaxed again on metals and left as it was elsewhere, so another form may be lower in them. Each value is for the lowest structure found in which the adsorbate stays whole, counted from the clean slab and the free adsorbate, and is negative for binding. A member that reacted in every start, or in effect in its lowest structure, is missing. Reactions weren't searched for and no barrier was calculated, so a member with no remark on a lower product may be only metastable too. Members can also differ in their cell, as each one's coverage shows, and unlike surfaces in their slab's thickness and in how fully they're ended."], "members": [{"member": "C2H6", "note": "0.9 per nm²; no bond to the surface; counted from a metastable form of the clean slab; its class is unchecked against measurements", "r²SCAN+rVV10": -0.33, "rev-vdW-DF2": -0.25, "RPBE-D3": -0.34, "HSE06-D3": -0.36, "ωB97M-V": -0.35}, {"member": "EtOH", "note": "0.9 per nm²; O bonded to the surface's Hf at 2.37 Å, hydrogen-bonded; counted from a metastable form of the clean slab; its class is unchecked against measurements", "r²SCAN+rVV10": -1.1, "rev-vdW-DF2": -0.93, "RPBE-D3": -0.81, "HSE06-D3": -1.03, "ωB97M-V": -1.11}, {"member": "EtSH", "note": "0.9 per nm²; S bonded to the surface's Hf at 2.98 Å, hydrogen-bonded; counted from a metastable form of the clean slab; its class is unchecked against measurements", "r²SCAN+rVV10": -0.72, "rev-vdW-DF2": -0.57, "RPBE-D3": -0.55, "HSE06-D3": -0.78, "ωB97M-V": -0.75}], "agreement": {"margin": 0.05, "all methods": {"on_each_member's_sign": {"agree": 3, "disagree": 0}, "on_each_pair's_order": {"agree": 3, "disagree": 0}}, "rev-vdW-DF2 against r²SCAN+rVV10": {"on_each_member's_sign": {"agree": 3, "disagree": 0}, "on_each_pair's_order": {"agree": 3, "disagree": 0}, "mean_difference": 0.133, "mean_absolute_difference_as_percent_of_the_mean_size": 18.6, "mean_absolute_difference_in_changes_between_members_as_percent_of_their_mean_size": 11.7}, "RPBE-D3 against r²SCAN+rVV10": {"on_each_member's_sign": {"agree": 3, "disagree": 0}, "on_each_pair's_order": {"agree": 3, "disagree": 0}, "mean_difference": 0.15, "mean_absolute_difference_as_percent_of_the_mean_size": 21.9, "mean_absolute_difference_in_changes_between_members_as_percent_of_their_mean_size": 39.0}, "HSE06-D3 against r²SCAN+rVV10": {"on_each_member's_sign": {"agree": 3, "disagree": 0}, "on_each_pair's_order": {"agree": 3, "disagree": 0}, "mean_difference": -0.00667, "mean_absolute_difference_as_percent_of_the_mean_size": 7.4, "mean_absolute_difference_in_changes_between_members_as_percent_of_their_mean_size": 16.9}, "ωB97M-V against r²SCAN+rVV10": {"on_each_member's_sign": {"agree": 3, "disagree": 0}, "on_each_pair's_order": {"agree": 3, "disagree": 0}, "mean_difference": -0.02, "mean_absolute_difference_as_percent_of_the_mean_size": 2.8, "mean_absolute_difference_in_changes_between_members_as_percent_of_their_mean_size": 2.6}}}]}